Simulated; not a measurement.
{"series": "Ordered monolayers: R = 12,12,12-trifluorododecyl; bare Co(0001); 3.81 molecules per nm²", "what_changes": "the head", "about": "These values are gathered from the members' own records, and the series may have further members that aren't given here. A pair of members is compared in the methods that have both. The methods disagree on it if two put it in opposite orders, each by more than any stated margin, and it's otherwise too close to tell if one is within that margin. Signs are counted likewise. A percentage is null where the mean size is within the margin. Agreement between methods doesn't show that they're right.", "quantities": [{"quantity": "the energy of the equation, per molecule, in eV", "methods_and_checks": ["Plane-wave PAW DFT in VASP 6.6.1, at 0 K with no vibrations. rev-vdW-DF2 relaxed the structures, and r²SCAN+rVV10, optB88-vdW and BEEF-vdW are single points on those. These calculations missed our marks against measured monolayers, as their changes of work function are off by 69 to 87%, mostly too negative, and their energies are unchecked. A second, harder search of 55 random layers found a packing over 0.1 eV lower for 3 of them, by up to 0.3 eV (16%). It moved their changes of work function, which depend strongly on the packing, by about 0.14 eV (12%) on average, and by up to 1.6 eV."], "members": [{"member": "R–COOH → RCOO* + ½ H₂", "rev-vdW-DF2": -1.93, "r²SCAN+rVV10": -2.04, "optB88-vdW": -2.45, "BEEF-vdW": -1.53}, {"member": "R–PO(OH)₂ → RPO₃H* + ½ H₂", "rev-vdW-DF2": -2.56, "r²SCAN+rVV10": -2.85, "optB88-vdW": -3.12, "BEEF-vdW": -1.66}, {"member": "R–SH → RS* + ½ H₂", "rev-vdW-DF2": -2.62, "r²SCAN+rVV10": -2.64, "optB88-vdW": -2.96, "BEEF-vdW": -1.98}], "agreement": {"margin": 0.1, "all methods": {"on_each_member's_sign": {"agree": 3, "disagree": 0}, "on_each_pair's_order": {"agree": 2, "disagree": 1}}, "r²SCAN+rVV10 against rev-vdW-DF2": {"on_each_member's_sign": {"agree": 3, "disagree": 0}, "on_each_pair's_order": {"agree": 2, "disagree": 0, "too_close_to_tell": 1}, "mean_difference": -0.14, "mean_absolute_difference_as_percent_of_the_mean_size": 5.9, "mean_absolute_difference_in_changes_between_members_as_percent_of_their_mean_size": 39.1}, "optB88-vdW against rev-vdW-DF2": {"on_each_member's_sign": {"agree": 3, "disagree": 0}, "on_each_pair's_order": {"agree": 2, "disagree": 0, "too_close_to_tell": 1}, "mean_difference": -0.473, "mean_absolute_difference_as_percent_of_the_mean_size": 20.0, "mean_absolute_difference_in_changes_between_members_as_percent_of_their_mean_size": 31.9}, "BEEF-vdW against rev-vdW-DF2": {"on_each_member's_sign": {"agree": 3, "disagree": 0}, "on_each_pair's_order": {"agree": 2, "disagree": 0, "too_close_to_tell": 1}, "mean_difference": 0.647, "mean_absolute_difference_as_percent_of_the_mean_size": 27.3, "mean_absolute_difference_in_changes_between_members_as_percent_of_their_mean_size": 72.5}}}, {"quantity": "the change of work function, in eV", "methods_and_checks": ["Plane-wave PAW DFT in VASP 6.6.1, at 0 K with no vibrations. rev-vdW-DF2 relaxed the structures, and r²SCAN+rVV10, optB88-vdW and BEEF-vdW are single points on those. These calculations missed our marks against measured monolayers, as their changes of work function are off by 69 to 87%, mostly too negative, and their energies are unchecked. A second, harder search of 55 random layers found a packing over 0.1 eV lower for 3 of them, by up to 0.3 eV (16%). It moved their changes of work function, which depend strongly on the packing, by about 0.14 eV (12%) on average, and by up to 1.6 eV."], "members": [{"member": "R–COOH → RCOO* + ½ H₂", "rev-vdW-DF2": -0.56, "r²SCAN+rVV10": -0.65, "optB88-vdW": -0.51, "BEEF-vdW": -0.39}, {"member": "R–PO(OH)₂ → RPO₃H* + ½ H₂", "rev-vdW-DF2": -0.17, "r²SCAN+rVV10": -0.24, "optB88-vdW": -0.12, "BEEF-vdW": -0.01}, {"member": "R–SH → RS* + ½ H₂", "rev-vdW-DF2": -1.06, "r²SCAN+rVV10": -1.14, "optB88-vdW": -1.01, "BEEF-vdW": -0.88}], "agreement": {"margin": 0.3, "all methods": {"on_each_member's_sign": {"agree": 2, "disagree": 0, "too_close_to_tell": 1}, "on_each_pair's_order": {"agree": 3, "disagree": 0}}, "r²SCAN+rVV10 against rev-vdW-DF2": {"on_each_member's_sign": {"agree": 2, "disagree": 0, "too_close_to_tell": 1}, "on_each_pair's_order": {"agree": 3, "disagree": 0}, "mean_difference": -0.08, "mean_absolute_difference_as_percent_of_the_mean_size": 13.4, "mean_absolute_difference_in_changes_between_members_as_percent_of_their_mean_size": 2.2}, "optB88-vdW against rev-vdW-DF2": {"on_each_member's_sign": {"agree": 2, "disagree": 0, "too_close_to_tell": 1}, "on_each_pair's_order": {"agree": 3, "disagree": 0}, "mean_difference": 0.05, "mean_absolute_difference_as_percent_of_the_mean_size": 8.4, "mean_absolute_difference_in_changes_between_members_as_percent_of_their_mean_size": 0.0}, "BEEF-vdW against rev-vdW-DF2": {"on_each_member's_sign": {"agree": 2, "disagree": 0, "too_close_to_tell": 1}, "on_each_pair's_order": {"agree": 3, "disagree": 0}, "mean_difference": 0.17, "mean_absolute_difference_as_percent_of_the_mean_size": 28.5, "mean_absolute_difference_in_changes_between_members_as_percent_of_their_mean_size": 2.2}}}]}